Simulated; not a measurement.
{"series": "Local modes of C_O–W_Hf in monoclinic HfO₂, by charge", "what_changes": "the charge", "about": "These values are gathered from the members' own records, and the series may have further members that aren't given here. A pair of members is compared in the methods that have both. The methods disagree on it if two put it in opposite orders, each by more than any stated margin, and it's otherwise too close to tell if one is within that margin. Signs are counted likewise. A percentage is null where the mean size is within the margin. Agreement between methods doesn't show that they're right.", "quantities": [{"quantity": "the harmonic wavenumber of the highest local vibrational mode of the defect's light atoms and their neighbours, in cm⁻¹", "methods_and_checks": ["Plane-wave PAW DFT in VASP, by finite displacements, in cells of 64 to 224 sites. Each method relaxes the defect itself, on one fixed lattice. A mode counts as local only outside the host's phonon bands, so a defect with none may still vibrate faster than one whose mode lies in a gap between them. Another method's value is for the mode that is highest in r²SCAN, though it may not be that method's own highest. It's r²SCAN's value times their ratio, which may be from a smaller cell or fewer k-points. A small v is a vacancy. For modes of heavier atoms, r²SCAN passed a check against 45 measured lines in semiconductors, with none in an oxide. It found no mode for one. Its harmonic values of the rest were 2.0% off on average and 9% at worst, and its changes between defects in one host were 8% off, with the right sign in 269 of the 270 that were over 3%. HSE06 was about 2% off, and PBEsol and RPBE 3 to 4% too low."], "members": [{"member": "-2", "note": "In r²SCAN it lies 5% above the host's phonon bands, but so near them that the longest longitudinal optical waves, which the cell lacks, may reach it. The light atom with the largest share is C (82%), which is nearest to W at 2.02 Å and Hf at 2.10 Å.", "r²SCAN": 860.0, "HSE06": 865.0, "PBEsol": 832.0, "RPBE": 856.0}, {"member": "-1", "note": "In r²SCAN it lies 20% above the host's phonon bands. The light atom with the largest share is C (89%), which is nearest to W at 1.86 Å and Hf at 2.25 Å.", "r²SCAN": 981.0, "HSE06": 1000.0, "PBEsol": 944.0, "RPBE": 959.0}, {"member": "0", "note": "In r²SCAN it lies 37% above the host's phonon bands. The light atom with the largest share is C (94%), which is nearest to W at 1.77 Å and Hf at 2.20 Å.", "r²SCAN": 1120.0, "HSE06": 1145.0, "PBEsol": 1090.0, "RPBE": 1101.0}], "agreement": {"margin": 10.0, "all methods": {"on_each_member's_sign": {"agree": 3, "disagree": 0}, "on_each_pair's_order": {"agree": 3, "disagree": 0}}, "HSE06 against r²SCAN": {"on_each_member's_sign": {"agree": 3, "disagree": 0}, "on_each_pair's_order": {"agree": 3, "disagree": 0}, "mean_difference": 16.3, "mean_absolute_difference_as_percent_of_the_mean_size": 1.7, "mean_absolute_difference_in_changes_between_members_as_percent_of_their_mean_size": 7.7}, "PBEsol against r²SCAN": {"on_each_member's_sign": {"agree": 3, "disagree": 0}, "on_each_pair's_order": {"agree": 3, "disagree": 0}, "mean_difference": -31.7, "mean_absolute_difference_as_percent_of_the_mean_size": 3.2, "mean_absolute_difference_in_changes_between_members_as_percent_of_their_mean_size": 3.5}, "RPBE against r²SCAN": {"on_each_member's_sign": {"agree": 3, "disagree": 0}, "on_each_pair's_order": {"agree": 3, "disagree": 0}, "mean_difference": -15.0, "mean_absolute_difference_as_percent_of_the_mean_size": 1.5, "mean_absolute_difference_in_changes_between_members_as_percent_of_their_mean_size": 6.9}}}]}